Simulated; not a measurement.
{"material": "P6₃/mmc WSe₂(0001) on P6₃/mmc TlInS₂(0001)", "family": "junctions of semiconductors and insulators", "design": {"substrate": "TlInS2", "film": "WSe2", "fit": 1}, "method": "One abrupt interface between two stoichiometric slabs in vacuum, at 0 K, with the film strained to the substrate. Indices are on the axes of each space group's standard setting. Each crystal was relaxed beforehand in r²SCAN+rVV10 in VASP. The learned potential PET-MAD ranked its faces and endings, and with D3 chose the arrangement, and but for magnetic metals and some other magnets set the film's thinning and inner displacements and each slab's far face, which DFT holds as they are. r²SCAN+rVV10 in our DFT code (PAW, 480 eV, dipole correction) relaxed up to 6 Å on each side of the interface, and the same atoms of each slab alone, for up to three pairs of endings. The values are those of the pair with the highest work of separation less the cost of its two cuts, which is the potential's less what the bare slabs gain in DFT. Band edges are those of the unstrained bulk crystals in HSE06, plus any spin–orbit shift from r²SCAN in VASP, lined up by the atoms' potentials in each slab's middle, and followed to the interface along any field there.", "check_against_measurements": {"summary": "The valence offsets were compared with published measurements on 103 pairs, whatever face was measured, and the conduction offsets on 40, many of them derived from measured gaps. They were 0.91 and 0.93 eV off (root mean square). Half of the valence offsets were within 0.38 eV, but 19 missed by over 1 eV, and the worst by 3.9 eV. Sorted afterwards, those with a face that is said to be made neutral by a partly filled plane, or with a warning of a field, did no better than predicting no change, and those with a gap of over 6 eV were about 1.2 eV off. The work and the dipole are unchecked. About a fifth of the library was added after this comparison: most of its magnets, ordered alloys and semimetals, every crystal of over 24 atoms, and those with Pr, Nd or a noble gas.", "properties": {"valence offset": {"bar": "missed, with a mean error in a change of 0.92 eV, against a bar of 0.35 and 1.76 for predicting no change", "least_change_taken_as_resolved": "0.95 eV"}, "conduction offset": {"bar": "missed, with a mean error in a change of 0.70 eV, against a bar of 0.35 and 1.42 for predicting no change", "least_change_taken_as_resolved": "0.95 eV"}}}, "warnings": ["Spin–orbit coupling may close or invert TlInS₂'s gap, which these edges don't allow for, so they may be out by a few tenths of an eV.", "Nothing tests how far the two crystals would react in time, or whether this interface could be grown. Other faces, endings or oxygen contents can give very different values."], "caution": "Some of these results are doubtful; see the notes after them.", "substrate": {"formula": "TlInS2", "space_group": "P6_3/mmc", "lattice_lengths_A": [3.842, 3.842, 14.867], "face": "(0001)", "cells_in_the_ending": 2, "outer_planes_before_relaxing": "Tl, S₂ at 2.3 Å", "on_the_relaxed_bare_face": "each element's outermost atom lies at a depth of 0.0 Å for Tl, 1.9 Å for S and 3.3 Å for In", "hse06_gap_eV": 0.78, "r2scan_rvv10_gap_without_spin_orbit_coupling_eV": 0.55, "spin_orbit_coupling_included": true, "bare_ionisation_energy_eV": 4.33, "bare_electron_affinity_eV": 3.54}, "film": {"formula": "WSe2", "space_group": "P6_3/mmc", "lattice_lengths_A": [3.299, 3.299, 13.083], "face": "(0001)", "cells_in_the_ending": 1, "outer_planes_before_relaxing": "Se, W at 1.7 Å", "on_the_relaxed_bare_face": "each element's outermost atom lies at a depth of 0.0 Å for Se and 1.7 Å for W", "note": "The lattice lengths are the unstrained crystal's, and the bare levels the strained film's.", "hse06_gap_eV": 1.42, "r2scan_rvv10_gap_without_spin_orbit_coupling_eV": 1.12, "spin_orbit_coupling_included": true, "bare_ionisation_energy_eV": 5.16, "bare_electron_affinity_eV": 3.74}, "fit": "8 cells of WSe₂(0001) on 6 of TlInS₂(0001), with [11-20] along [01-10], in 76.7 Å² and 168 atoms; the film is strained by +0.9% and +0.9% in the plane and −0.1% along its normal", "values": {"valence_offset_eV": -0.83, "conduction_offset_eV": -0.2, "work_of_separation_J_per_m2": 0.21, "shortest_distance_across_A": 3.49, "interface_dipole_eV": 0.0, "alignment": "staggered (type II), with the lower conduction edge in WSe₂ and the higher valence edge in TlInS₂"}, "standard_errors": {}, "definitions": {"valence_offset_eV": "The film's valence edge less the substrate's.", "conduction_offset_eV": "The film's conduction edge less the substrate's.", "work_of_separation_J_per_m2": "The energy to part the interface into two relaxed slabs, with the film still strained.", "shortest_distance_across_A": "The shortest distance between an atom of the substrate and one of the film.", "interface_dipole_eV": "How far joining raises the film's levels against the substrate's, from where a common vacuum level puts them."}, "search": ["the learned potential PET-MAD, with D3's dispersion, relaxed 32 placings, and has a work of separation of 0.23 J/m² for this one", "TlInS₂(0001) is made neutral by a partly filled outer plane, and ends, before relaxing and in 2 cells of its face, in Tl, S₂ at 2.3 Å", "WSe₂ ends, before relaxing and in one cell of its face, in Se, W at 1.7 Å"], "other_endings": [], "bonding": "shortest distance across 3.49 Å (Se–Tl, the film's atom first); contacts within 1.17 times their covalent radii and 0.7 Å of both atoms' shortest: none", "structure": {"cell_A": [[-5.763, -3.327, 0.0], [5.763, -9.982, 0.0], [0.0, 0.0, 61.44]], "symbols": "Tl S S In In S S Tl Tl S S In In S S Tl Tl S S In In S S Tl Tl S S In In S S Tl Tl S S In In S S Tl Tl S S In In S S Tl Tl S S In In S S Tl Tl S S In In S S Tl Tl S S In In S S Tl Se W Se Se W Se Se W Se Se W Se Se W Se Se W Se Se W Se Se W Se Se W Se Se W Se Se W Se Se W Se Se W Se Se W Se Se W Se Se W Se Se W Se Se W Se Se W Se Se W Se Se W Se Se W Se Se W Se Se W Se Se W Se Se W Se Se W Se Se W Se Se W Se Se W Se Se W Se Se W Se", "substrate_atoms": 72, "positions_from_the_learned_potential_A": [[0.03, -8.85, 6.72], [-0.02, -4.44, 8.7], [-1.91, -7.75, 8.66], [3.82, -6.66, 10.12], [0.02, -6.64, 10.12], [1.94, -5.53, 11.57], [-0.02, -8.88, 11.56], [0.0, -4.44, 13.84], [-1.92, -7.76, 13.84], [1.92, -5.55, 16.11], [0.0, -8.87, 16.11], [-1.92, -9.98, 17.56], [0.0, -6.65, 17.56], [0.0, -4.44, 19.0], [-1.92, -7.76, 19.0], [1.92, -5.55, 21.27], [0.0, -8.87, 21.27], [-0.01, -4.45, 23.5], [-1.91, -7.75, 23.51], [3.82, -6.65, 24.97], [0.02, -6.64, 24.97], [1.93, -5.53, 26.38], [-0.0, -8.89, 26.39], [-1.88, -7.74, 28.36], [-1.89, -5.52, 6.72], [3.83, -11.1, 8.7], [-3.83, -4.43, 8.66], [1.9, -3.34, 10.12], [-1.9, -3.32, 10.12], [0.02, -2.21, 11.57], [-1.94, -5.56, 11.56], [-1.92, -1.11, 13.84], [-3.84, -4.44, 13.84], [0.0, -2.22, 16.11], [-1.92, -5.55, 16.11], [-3.84, -6.65, 17.56], [-1.92, -3.33, 17.56], [-1.92, -1.11, 19.0], [-3.84, -4.44, 19.0], [0.0, -2.22, 21.27], [-1.92, -5.55, 21.27], [3.83, -11.09, 23.47], [-3.83, -4.43, 23.49], [1.9, -3.34, 24.97], [-1.91, -3.32, 24.93], [-0.0, -2.2, 26.34], [-1.94, -5.53, 26.39], [-3.94, -4.42, 28.33], [1.95, -12.18, 6.72], [1.91, -7.77, 8.7], [0.01, -11.08, 8.66], [5.74, -9.99, 10.12], [1.94, -9.97, 10.12], [3.86, -8.86, 11.57], [1.9, -12.21, 11.56], [1.92, -7.76, 13.84], [0.0, -11.09, 13.84], [3.84, -8.87, 16.11], [1.92, -12.2, 16.11], [0.0, 0.0, 17.56], [1.92, -9.98, 17.56], [1.92, -7.76, 19.0], [0.0, -11.09, 19.0], [3.84, -8.87, 21.27], [1.92, -12.2, 21.27], [1.9, -7.76, 23.5], [0.0, -11.07, 23.49], [5.75, -9.99, 24.93], [1.93, -9.97, 24.93], [3.84, -8.88, 26.34], [1.92, -12.2, 26.35], [-0.04, -11.19, 28.31], [-4.04, -3.52, 54.72], [-3.08, -1.86, 53.06], [-4.04, -3.52, 51.41], [-3.09, -1.85, 48.09], [-4.05, -3.52, 46.43], [-3.09, -1.85, 44.77], [-4.05, -3.52, 41.55], [-3.09, -1.86, 39.89], [-4.05, -3.53, 38.24], [-3.08, -1.84, 34.92], [-4.04, -3.5, 33.27], [-3.08, -1.84, 31.61], [1.72, -10.17, 54.72], [2.68, -8.51, 53.06], [1.72, -10.18, 51.41], [2.68, -8.51, 48.09], [1.72, -10.17, 46.43], [2.68, -8.51, 44.77], [1.71, -10.18, 41.55], [2.67, -8.52, 39.89], [1.71, -10.18, 38.24], [2.68, -8.5, 34.93], [1.72, -10.16, 33.27], [2.68, -8.49, 31.62], [-1.16, -1.86, 54.72], [-0.2, -0.19, 53.06], [-1.16, -1.86, 51.41], [-0.21, -0.19, 48.09], [-1.17, -1.85, 46.43], [-0.21, -0.19, 44.77], [-1.17, -1.86, 41.55], [-0.21, -0.2, 39.89], [-1.17, -1.86, 38.24], [-0.2, -0.18, 34.92], [-1.16, -1.84, 33.27], [-0.2, -0.18, 31.61], [4.61, -8.51, 54.72], [-0.2, -10.17, 53.06], [4.6, -8.51, 51.41], [-0.21, -10.17, 48.09], [4.6, -8.51, 46.43], [-0.21, -10.17, 44.77], [4.59, -8.52, 41.55], [-0.21, -10.18, 39.89], [4.59, -8.52, 38.24], [-0.2, -10.16, 34.93], [4.6, -8.5, 33.27], [-0.21, -10.14, 31.64], [-1.16, -8.51, 54.72], [-0.2, -6.85, 53.06], [-1.16, -8.51, 51.41], [-0.21, -6.84, 48.09], [-1.17, -8.51, 46.43], [-0.21, -6.84, 44.77], [-1.17, -8.52, 41.55], [-0.21, -6.85, 39.89], [-1.17, -8.52, 38.24], [-0.2, -6.83, 34.94], [-1.17, -8.49, 33.29], [-0.2, -6.83, 31.63], [-1.16, -5.18, 54.72], [-0.2, -3.52, 53.06], [-1.16, -5.18, 51.41], [-0.21, -3.52, 48.09], [-1.17, -5.18, 46.43], [-0.21, -3.51, 44.77], [-1.17, -5.19, 41.55], [-0.21, -3.53, 39.89], [-1.17, -5.19, 38.24], [-0.21, -3.5, 34.93], [-1.15, -5.17, 33.29], [-0.2, -3.51, 31.62], [1.72, -6.85, 54.72], [2.68, -5.18, 53.06], [1.72, -6.85, 51.41], [2.68, -5.18, 48.09], [1.72, -6.84, 46.43], [2.68, -5.18, 44.77], [1.71, -6.85, 41.55], [2.67, -5.19, 39.89], [1.71, -6.85, 38.24], [2.68, -5.17, 34.94], [1.72, -6.84, 33.29], [2.67, -5.17, 31.64], [1.72, -3.52, 54.72], [-3.08, -5.18, 53.06], [1.72, -3.52, 51.41], [-3.09, -5.18, 48.09], [1.72, -3.52, 46.43], [-3.09, -5.18, 44.77], [1.71, -3.52, 41.55], [-3.09, -5.19, 39.89], [1.71, -3.53, 38.24], [-3.08, -5.16, 34.93], [1.72, -3.51, 33.29], [-3.07, -5.18, 31.64]], "relaxed_positions_A": [[0.03, -8.85, 6.72], [-0.02, -4.44, 8.7], [-1.91, -7.75, 8.66], [3.82, -6.66, 10.12], [0.02, -6.64, 10.12], [1.94, -5.53, 11.57], [-0.02, -8.88, 11.56], [0.0, -4.44, 13.84], [-1.92, -7.76, 13.84], [1.92, -5.55, 16.11], [0.0, -8.87, 16.11], [-1.92, -9.98, 17.56], [0.0, -6.65, 17.56], [0.0, -4.44, 19.0], [-1.92, -7.76, 19.0], [1.92, -5.55, 21.27], [0.0, -8.87, 21.27], [-0.01, -4.45, 23.54], [-1.91, -7.75, 23.56], [3.82, -6.66, 25.0], [0.01, -6.64, 24.99], [1.92, -5.54, 26.44], [-0.01, -8.9, 26.45], [-1.91, -7.76, 28.34], [-1.89, -5.52, 6.72], [3.83, -11.1, 8.7], [-3.83, -4.43, 8.66], [1.9, -3.34, 10.12], [-1.9, -3.32, 10.12], [0.02, -2.21, 11.57], [-1.94, -5.56, 11.56], [-1.92, -1.11, 13.84], [-3.84, -4.44, 13.84], [0.0, -2.22, 16.11], [-1.92, -5.55, 16.11], [-3.84, -6.65, 17.56], [-1.92, -3.33, 17.56], [-1.92, -1.11, 19.0], [-3.84, -4.44, 19.0], [0.0, -2.22, 21.27], [-1.92, -5.55, 21.27], [3.83, -11.1, 23.51], [-3.83, -4.44, 23.53], [1.9, -3.34, 25.01], [-1.91, -3.32, 24.96], [-0.01, -2.21, 26.4], [-1.94, -5.54, 26.46], [-3.94, -4.41, 28.32], [1.95, -12.18, 6.72], [1.91, -7.77, 8.7], [0.01, -11.08, 8.66], [5.74, -9.99, 10.12], [1.94, -9.97, 10.12], [3.86, -8.86, 11.57], [1.9, -12.21, 11.56], [1.92, -7.76, 13.84], [0.0, -11.09, 13.84], [3.84, -8.87, 16.11], [1.92, -12.2, 16.11], [0.0, 0.0, 17.56], [1.92, -9.98, 17.56], [1.92, -7.76, 19.0], [0.0, -11.09, 19.0], [3.84, -8.87, 21.27], [1.92, -12.2, 21.27], [1.9, -7.76, 23.54], [0.01, -11.08, 23.53], [5.74, -9.99, 24.97], [1.93, -9.97, 24.95], [3.84, -8.88, 26.39], [1.92, -12.2, 26.4], [-0.04, -11.19, 28.31], [-4.03, -3.5, 54.66], [-3.07, -1.84, 53.0], [-4.03, -3.5, 51.35], [-3.07, -1.83, 48.03], [-4.04, -3.5, 46.37], [-3.08, -1.83, 44.72], [-4.04, -3.5, 41.49], [-3.08, -1.84, 39.84], [-4.04, -3.51, 38.18], [-3.08, -1.84, 34.92], [-4.04, -3.51, 33.26], [-3.08, -1.84, 31.6], [1.74, -10.15, 54.66], [2.69, -8.49, 53.0], [1.73, -10.16, 51.35], [2.69, -8.49, 48.03], [1.73, -10.15, 46.37], [2.69, -8.49, 44.72], [1.72, -10.16, 41.49], [2.68, -8.5, 39.84], [1.72, -10.16, 38.18], [2.69, -8.51, 34.93], [1.73, -10.16, 33.27], [2.68, -8.49, 31.61], [-1.14, -1.84, 54.66], [-0.19, -0.17, 53.0], [-1.15, -1.84, 51.35], [-0.19, -0.17, 48.03], [-1.15, -1.83, 46.37], [-0.19, -0.17, 44.72], [-1.16, -1.84, 41.49], [-0.2, -0.18, 39.84], [-1.16, -1.84, 38.18], [-0.2, -0.18, 34.92], [-1.16, -1.84, 33.26], [-0.2, -0.18, 31.6], [4.62, -8.49, 54.66], [-0.19, -10.15, 53.0], [4.62, -8.49, 51.35], [-0.19, -10.15, 48.03], [4.61, -8.49, 46.37], [-0.19, -10.15, 44.72], [4.6, -8.5, 41.49], [-0.2, -10.16, 39.84], [4.6, -8.5, 38.18], [-0.2, -10.16, 34.93], [4.6, -8.49, 33.26], [-0.21, -10.14, 31.63], [-1.14, -8.49, 54.66], [-0.19, -6.83, 53.0], [-1.15, -8.49, 51.35], [-0.19, -6.82, 48.03], [-1.15, -8.49, 46.37], [-0.19, -6.82, 44.72], [-1.16, -8.5, 41.49], [-0.2, -6.83, 39.84], [-1.16, -8.5, 38.18], [-0.2, -6.83, 34.94], [-1.17, -8.49, 33.29], [-0.2, -6.83, 31.63], [-1.14, -5.16, 54.66], [-0.19, -3.5, 53.0], [-1.15, -5.16, 51.35], [-0.19, -3.5, 48.03], [-1.15, -5.16, 46.37], [-0.19, -3.49, 44.72], [-1.16, -5.17, 41.49], [-0.2, -3.51, 39.84], [-1.16, -5.17, 38.18], [-0.2, -3.49, 34.93], [-1.15, -5.17, 33.28], [-0.2, -3.51, 31.61], [1.74, -6.83, 54.66], [2.69, -5.16, 53.0], [1.73, -6.83, 51.35], [2.69, -5.16, 48.03], [1.73, -6.82, 46.37], [2.69, -5.16, 44.72], [1.72, -6.83, 41.49], [2.68, -5.17, 39.84], [1.72, -6.83, 38.18], [2.68, -5.17, 34.94], [1.72, -6.84, 33.29], [2.67, -5.18, 31.64], [1.74, -3.5, 54.66], [-3.07, -5.16, 53.0], [1.73, -3.5, 51.35], [-3.07, -5.16, 48.03], [1.73, -3.5, 46.37], [-3.08, -5.16, 44.72], [1.72, -3.5, 41.49], [-3.08, -5.17, 39.84], [1.72, -3.51, 38.18], [-3.08, -5.16, 34.93], [1.72, -3.51, 33.28], [-3.07, -5.18, 31.63]], "largest_force_eV_per_A": 0.029}, "notes_on_the_results": {"warnings": ["TlInS₂'s bare levels, and so the dipole, are those of its partly filled plane, and may be far from a real surface's. So may the line-up, where the crystals hardly bond."]}, "run_times": ["structure search with the learned potential PET-MAD and D3 (168 atoms): 174 s on 16 vCPUs (AMD EPYC).", "r²SCAN+rVV10 potentials and edges of a bulk crystal in our DFT code, 2 runs (6 to 8 atoms): 5 to 6 s each on 16 vCPUs (AMD EPYC).", "HSE06 band edges of a bulk crystal in our DFT code, 2 runs (6 to 8 atoms): 12 to 15 s each on 16 vCPUs (AMD EPYC).", "r²SCAN+rVV10 relaxation of a slab in our DFT code, 3 runs (72 to 168 atoms): 92 to 809 s each on 16 vCPUs (AMD EPYC).", "r²SCAN+rVV10 single point of a slab in our DFT code, 3 runs (72 to 168 atoms): 45 to 234 s each on 16 vCPUs (AMD EPYC)."]}